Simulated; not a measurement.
{"reaction": "VCl4 + Al(N(CH3)2)3 → V(N(CH3)2)Cl3 + Al(N(CH3)2)2Cl", "what": "Exchange of ligands in the gas: Cl on V changes places with N(CH3)2 on the Al of Al(N(CH3)2)3.", "about": "One reaction of two uncharged molecules in the gas. The first is a precursor for atomic layer or chemical vapour deposition, a fragment of one or the product of its earlier exchanges, and the other a co-reactant, etchant, by-product or radical that it may meet. Such reactions run where doses overlap, and are only analogues of those on a surface. The reaction was listed by rule, so the same pair may react faster in another way, and its molecules may never have been made. Each is taken as a monomer, though some, such as BH3 and many of Al's, dimerise. Formulas show which atoms are joined, and no multiple bonds.", "method": {"program": "PySCF 2.15.1, in Gaussian basis sets with density fitting. Elements beyond Kr have scalar-relativistic core potentials, and lighter ones no relativity.", "search": "The learned potential OrbMol-v2 searched each molecule's shapes, conformers and spins. It sought the path from random guesses with the bonds half made, and by drawing the free molecules together, and followed each saddle down on both sides. Isomers of one complex are taken to interconvert freely.", "structures": "The lowest few forms of each molecule and the lowest path's saddles were relaxed in ωB97X-D3(BJ), in def2-TZVP with def2-SVP on C and H. So were that path's intermediates, and the reactants' complex and the deepest one where the potential binds them by over 34 kJ/mol, in one whole spin. That functional also gave the harmonic vibrations (by finite differences), the dipoles, the Mayer bond orders and the Hirshfeld charges, whose free atoms are spherical, spin-restricted Hartree–Fock ones.", "energies": "Single points on those structures in def2-TZVPD, with no counterpoise correction. ωB97M-V is the main method, and each molecule has the spin that is lowest in it. Open shells are unrestricted, and so is a singlet saddle, pair's complex or molecule with a partly filled d shell, where ωB97X-D3(BJ) finds that lower. Those states were tested for stability only in that functional, from which the others start. The d⁰ molecules of Cr, Ru and Os were tested too, unless a doubt says otherwise, but are taken as open shells only where all four functionals prefer that by 8 kJ/mol or more, since exact exchange favours it. Other singlet molecules are restricted and untested. r²SCAN has no exact exchange, and usually puts barriers too low. Spin–orbit coupling is left out, but for the levels of free O, OH and halogen atoms, which are from separate first-order PBE0 runs in our DFT code.", "thermal_terms": "Ideal gases at 1 bar, of rigid rotors with unscaled harmonic vibrations, each in one conformer. The entropy of modes under about 100 cm⁻¹ is damped by Grimme's formula. All the methods share these terms.", "rates": "Transition-state theory from the free reactants over each saddle, with Eckart's tunnelling. That is in series with their meeting, as hard spheres 5 Å across, and with the products' parting, by detailed balance with such a meeting (or for a single product, with its falling apart at kT/h). They're forward rates, in the limit of high pressure, with any complex in a steady state. An error of 10 kJ/mol changes one eightfold at 300 °C. The shared entropies' error can be tenfold too, and isn't in the spread."}, "known_errors": ["Against measurements on small molecules, ωB97M-V missed three of our five marks. Its reaction enthalpies are off by 7 kJ/mol on average (8%) in 27 cases with no transition metal, which passed, and by 20 (24%) in 14 with one, which missed. Its 16 rates of abstraction are off threefold on average, which passed. Its 12 other rates are off twentyfold, and their changes between like cases by 106%, which missed. The worst are its only two of transition metals: Ti(NMe2)4 with NH3 is ten million times too slow, for no known reason, and Fe(CO)4 with H2, which changes spin, 20,000 times too fast. Its 20 activation energies are off by 7 kJ/mol (42%), which missed. In that order CCSD(T), which lacks that Ti case, is off by 6%, 16%, elevenfold, eightfold and 21%. Four more cases have no calculated rate. Nearly all the rates are of silanes and germanes, and none is of Mo, W, Ru, Rh or Ir, nor of an exchange between centres, a silylation, an addition to an oxo or a transfer of O.", "In 47 random cases with a rate, most of them small, a separate search from other random starts gave one over ten times higher in 1 (2%), by 300,000 times, and over ten times lower in 2.", "DFT refines only the potential's lowest saddle for a stage, unless that fails. "], "molecules": {"VCl4": {"spin": "doublet", "reacting_bonds": ["V–Cl 2.12 Å, order 1.20"], "charges_e": ["V +0.34"], "dipole_D": 0.0, "symmetry_number": 12}, "Al(N(CH3)2)3": {"spin": "singlet", "reacting_bonds": ["Al–N 1.78 Å, order 1.11"], "charges_e": ["Al +0.58"], "dipole_D": 0.0, "symmetry_number": 6}, "V(N(CH3)2)Cl3": {"spin": "doublet", "reacting_bonds": ["V–N 1.77 Å, order 1.28"], "charges_e": ["V +0.35"], "dipole_D": 4.88, "symmetry_number": 1}, "Al(N(CH3)2)2Cl": {"spin": "singlet", "reacting_bonds": ["Al–Cl 2.10 Å, order 1.13"], "charges_e": ["Al +0.57"], "dipole_D": 2.26, "symmetry_number": 2}}, "reaction_enthalpy_at_298_K_kJ_mol": {"ωB97M-V": -99.2, "PW6B95-D3(BJ)": -95.3, "PBE0-D3(BJ)": -99.8, "r²SCAN-D4": -95.4, "range": "4.5 kJ/mol, 5% of their mean size", "signs": "agree"}, "of_which_zero_point_kJ_mol": 1.0, "reaction_entropy_at_298_K_J_mol_K": 36.6, "ωB97M-V_reaction_free_energy_at_1_bar_kJ_mol": {"100 °C": -112.8, "200 °C": -116.3, "300 °C": -119.9, "400 °C": -123.4}, "paths": [{"whole_spin": "doublet", "tries": 100, "path": "The lowest found. A lower one may exist.", "stages": [{"no_barrier": "On the potential the free reactants can fall together into the products' complex with no barrier. ωB97X-D3(BJ) single points at 22 places on that approach, from +7 to -174 kJ/mol over those molecules in their lowest spins, show none over 4 kJ/mol, though one between two of them wouldn't show, and that functional and basis tend to bind more than ωB97M-V does."}], "lowest_complexes_found": [{"what": "the products' complex", "enthalpy_over_the_free_reactants_at_298_K_kJ_mol": {"ωB97M-V": -254.9, "PW6B95-D3(BJ)": -252.9, "PBE0-D3(BJ)": -251.1, "r²SCAN-D4": -241.3, "range": "13.6 kJ/mol, 5% of their mean size", "signs": "agree"}, "entropy_at_298_K_J_mol_K": -179.9, "parting": ["V–Cl 4.04 Å, order 0.00", "Al–N 3.51 Å, order 0.00"], "forming": ["V–N 1.78 Å, order 1.33", "Al–Cl 2.13 Å, order 1.08"], "other_bonds_between_the_two": ["V–N 2.03 Å, order 0.66", "Cl–Al 2.19 Å, order 0.82"], "charge_on_the_first_reactants_atoms_e": -0.37, "spin_on_them": 1.17}, {"what": "an intermediate with both the old and the new bonds, off the path that was found", "enthalpy_over_the_free_reactants_at_298_K_kJ_mol": {"ωB97M-V": -140.1, "PW6B95-D3(BJ)": -142.6, "PBE0-D3(BJ)": -139.7, "r²SCAN-D4": -136.8, "range": "5.8 kJ/mol, 4% of their mean size", "signs": "agree"}, "entropy_at_298_K_J_mol_K": -184.6, "parting": ["V–Cl 2.56 Å, order 0.51", "Al–N 2.02 Å, order 0.49"], "forming": ["V–N 1.94 Å, order 0.83", "Al–Cl 2.20 Å, order 0.78"], "charge_on_the_first_reactants_atoms_e": -0.13, "spin_on_them": 1.03}]}], "rates": {"no_saddle": "The methods enter only by the reaction's free energy, so their agreement says nothing of the rate's error.", "°C": [100, 200, 300, 400], "log10_rate_constant_cm3_per_molecule_and_s": {"hard spheres": [-9.6, -9.6, -9.5, -9.5]}, "ωB97M-V_log10_chance_per_collision": [0.0, 0.0, 0.0, 0.0], "ωB97M-V_limited_at_300_°C_by": "the reactants' meeting, so this is only a ceiling, and the need to line up can make the real rate far lower"}, "doubts": ["Some of these results are doubtful; see the notes after them."], "notes_on_the_results": {"doubts": ["At 100 °C and 1 bar a complex's free energy in ωB97M-V is 75 kJ/mol under both the free reactants' and the products'. So once collisions have cooled it the pair can be held there, and the products may come far more slowly than this rate, which counts only free reactants."]}, "run_times": ["search over shapes, conformers and spins, with the learned potential OrbMol-v2, 3 runs (5 to 20 atoms): 15 to 57 s each on 4 vCPUs (AMD EPYC, Intel Xeon).", "ωB97X-D3(BJ) relaxations and vibrations, and single points in four functionals, in PySCF, 2 runs (5 to 28 atoms): 1,302 to 1,473 s each on 16 vCPUs (AMD EPYC).", "search over shapes, conformers and spins, with the learned potential OrbMol-v2 (28 atoms): 123 s on 16 vCPUs (AMD EPYC).", "ωB97X-D3(BJ) relaxations and vibrations, and single points in four functionals, in PySCF, 2 runs (13 to 20 atoms): 1,005 to 2,055 s each on 8 vCPUs (AMD EPYC).", "search for a reaction's path, with the learned potential OrbMol-v2 (33 atoms): 1,891 s on 16 vCPUs (AMD EPYC).", "ωB97X-D3(BJ) single points along a path, in PySCF (33 atoms): 11,703 s on 32 vCPUs (AMD EPYC).", "ωB97X-D3(BJ) relaxation of a complex, its vibrations, and single points in four functionals, in PySCF, 2 runs (33 atoms): 16,329 to 22,620 s each on 32 vCPUs (AMD EPYC)."]}